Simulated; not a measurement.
{"formula": "RbCeAuTe3", "space_group": "Cmcm", "property": "orbital make-up of the electronic states", "method": {"name": "r²SCAN+rVV10, with Löwdin's projections of the states", "program": "our DFT code", "known_error": "In our tests on 61 crystals, our DFT code and VASP agreed within 0.05 eV on a centre and 1 point on a share nine times in ten, but another choice of orbitals often changes a share by 10 to 60% of itself, and typically moves a centre by 0.1 eV, or by 0.3 for an early metal's d and 0.7 for a metal's p."}, "notes": ["Our DFT code projects the states on free atoms' orbitals, made orthogonal by Löwdin's method, and our own script averages over energy, so counts and shares are approximate.", "A shell's centre is the mean energy of the middle 80% of its filled states, over all its element's atoms, and its marks are the means around their 10% and 90% points. Its count includes its share of the bonds, so a formally empty shell has one too.", "Energies are from the valence-band top, and states are counted down to −12 eV, or −17 for Rb 4p, Ce 5d, Te 5s and Te 5p. A shell may have gaps between its marks, so its centre is a mean and needn't be a level. Weight in a distant band can pull a mark far out, and the centre too.", "The shares of the highest filled and the lowest empty state are means over any states that are degenerate with them. Those within 0.3 eV can differ, since a flatter band nearby can outweigh that state.", "The rest of the states lies in shells that aren't named, such as most elements' outer s, or in no orbital, as between the atoms. Most metals' empty p shells aren't projected on, so their neighbours' counts and shares take in part of that weight.", "The d shell of Ce is wide enough to take in part of the neighbours' states, so its weight in the filled states can be too high.", "The remaining notes are on the crystal's structure and ground state.", "r²SCAN leaves the 4f electron of trivalent Ce at the Fermi level, which can make an insulator a metal. A partly filled 4f shell has several states in r²SCAN, and a calculation can end in one that is up to 0.1 eV per atom above the lowest.", "Without spin–orbit coupling, a narrow gap in r²SCAN+rVV10 of a compound of Sb, Te, Hg or Tl can be too wide as well as too narrow.", "With spin–orbit coupling a gap in r²SCAN+rVV10 is usually too narrow, so it needn't be nearer the real one than the gap without."], "caution": "The crystal's structure or ground state is in some doubt; see the notes after the results.", "values": {"filled_shells": {"Rb 4p": {"electrons_per_atom": 6.0, "centre_eV": -11.21, "lower_mark_eV": -11.5, "upper_mark_eV": -10.7}, "Ce 5d": {"electrons_per_atom": 2.3, "centre_eV": null, "lower_mark_eV": null, "upper_mark_eV": -1.0}, "Ce 4f": {"electrons_per_atom": 1.1, "centre_eV": -0.71, "lower_mark_eV": -1.7, "upper_mark_eV": -0.2}, "Au 5d": {"electrons_per_atom": 9.7, "centre_eV": -3.94, "lower_mark_eV": -4.6, "upper_mark_eV": -1.6}, "Te 5s": {"electrons_per_atom": 1.7, "centre_eV": -10.61, "lower_mark_eV": -11.4, "upper_mark_eV": -8.4}, "Te 5p": {"electrons_per_atom": 4.5, "centre_eV": -2.03, "lower_mark_eV": -4.4, "upper_mark_eV": -0.6}}, "shares_within_0.3_eV_of_the_valence_band_top_percent": {"Te 5p": 49, "Ce 4f": 32, "Au 5d": 13, "Ce 5d": 3, "the rest": 2}, "shares_within_0.3_eV_of_the_conduction_band_bottom_percent": {"Ce 4f": 96, "Te 5p": 2, "Ce 5d": 1, "the rest": 1}, "shares_of_the_highest_filled_state_percent": {"Ce 4f": 50, "Te 5p": 37, "Au 5d": 11, "the rest": 1}, "shares_of_the_lowest_empty_state_percent": {"Ce 4f": 99, "the rest": 1}}, "structure": {"cell": {"a": 4.425, "b": 15.911, "c": 11.432}, "sites": [["Rb", "4c", 0, 0.2477, 0.25], ["Ce", "4a", 0, 0, 0], ["Au", "4c", 0, 0.5372, 0.25], ["Te", "4c", 0, 0.9294, 0.25], ["Te", "8f", 0, 0.3681, 0.5499]], "relaxed_in": "r²SCAN+rVV10", "starting_structure": "a guess, made by putting other elements into another crystal's structure, and relaxing or resizing it with learned potentials"}, "ground_state": {"method": "r²SCAN+rVV10", "program": "our DFT code", "energy_above_hull_meV_per_atom": 11, "magnetic_order": "none"}, "notes_on_the_results": {"notes": ["Part of Ce 5d lies far down, among the s bands, which pull its lower mark down to −9.2 eV, and can pull its centre too, which comes out at −2.82 eV, so neither is given as a value.", "The highest energy at which Rb 4p holds most of the states is −10.95 eV, with no empty range between that and the next filled states.", "These states are calculated without spin–orbit coupling, which would split Au 5d, Ce 4f, Rb 4p and Te 5p.", "The remaining notes are on the crystal's structure and ground state.", "Its Ce comes out tetravalent, with no moment, which is doubtful in a compound without N, O, F or Cl: in our tests Ce was trivalent in all 30 such compounds that had a gap and a measured structure, though most of their formulas ask for that. So the real crystal, if it exists, may have moments on Ce, and then a narrower gap or none, whatever the method's usual error."]}, "run_times": {"this_property": ["Our DFT code, r²SCAN+rVV10 single point with density of states (12 atoms, 147 k-points, 845-point k-mesh for the density of states): 36 s on 16 vCPUs (AMD EPYC)."]}}